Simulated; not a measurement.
{"property": "segregation of a dopant, solute or vacancy to a planar fault", "host": "TiN", "host_structure": "rock-salt", "fault": "coherent twin boundary through the cations on (1 1 1)", "guest": "B on a site of N", "series": ["Guests on sites of N at the coherent twin boundary through the cations on (1 1 1) in rock-salt TiN"], "definition": "A segregation energy is that of the cell with the guest at a site, less that with it at the reference, 8.6 Å from the fault's middle. A negative one means that the fault binds the guest. The crystal is mirrored across the boundary.", "method": "r²SCAN, with plane waves and PAW, in a fixed periodic cell of 252 sites, in which the faults lie 17 Å apart and the guest 9.0 Å from its images. The learned potential PET-MAD, which knows no charge, relaxed 12 starts, with the guest or its neighbours pushed off each site. r²SCAN relaxed every atom, from each ideal site, keeping each start's symmetry. The plane waves faded out smoothly about a cutoff of 510 eV, with Gaussian smearing of 0.2 eV, and energies are taken to zero width. It was relaxed on 3×3×1 k-points, and its energy is on 8×8×2. The DFT code's search for lower electronic states ran on each final structure, on the coarser mesh, and included magnetic ones. PBEsol and RPBE repeated the main sites as single points on r²SCAN's structures, at 480 and 480 eV. The structures were scaled by 0.993 for PBEsol and 1.010 for RPBE, which brings the pure host to that functional's own volume. There is no spin–orbit coupling, and no vibration or temperature. Neighbours are listed out to 2.58 Å, or to 1.22 times the nearest one's distance if that is more.", "known_errors": "These segregation energies haven't been checked against measurements. Wider or longer cells, or denser k-meshes, moved the energies of ten substitutional solutes in nonmagnetic elemental metals by 0.005 eV (5%) on average, and at most by 0.02. Larger cells weren't tried in compounds. A search with three times the starts and no symmetry changed one of 13 cases drawn at random, none of them an interstitial, by over 0.01 eV. That was Ni in TiN, by 0.06, which can leave its site in several directions. A metal's expansion is an estimate, corrected by the finer mesh's stress and a guessed stiffness, and can differ by 0.05 Å from its relaxed structure's.", "doubts": ["Some of these results are doubtful; see the notes after them."], "segregation_energy_on_the_site_nearest_the_fault's_middle_eV": {"r2SCAN": -0.011, "PBEsol": -0.003, "RPBE": -0.002}, "agreement": "A method is within 0.01 of zero, so the sign is unsure. They span 0.009, or 169% of their mean size.", "lowest_site_near_the_fault": {"height_ang": -3.7, "segregation_energy_eV": {"r2SCAN": -0.03, "PBEsol": -0.036, "RPBE": -0.027}}, "sites": [{"height_ang": -1.29, "segregation_energy_eV": {"r2SCAN": -0.011, "PBEsol": -0.003, "RPBE": -0.002}, "r2SCAN": {"without_the_guest": {"neighbours_ang": "3 Ti at 2.096, 3 Ti at 2.159", "bader_charge_e": -1.8}, "neighbours_ang": "3 Ti at 2.113, 3 Ti at 2.178, 1 N at 2.514", "move_off_the_site_ang": 0.07, "bader_charge_e": -1.75, "segregation_on_the_coarser_mesh_eV": -0.067}}, {"height_ang": -3.7, "segregation_energy_eV": {"r2SCAN": -0.03, "PBEsol": -0.036, "RPBE": -0.027}, "r2SCAN": {"without_the_guest": {"neighbours_ang": "3 Ti at 2.116, 3 Ti at 2.126", "bader_charge_e": -1.82}, "neighbours_ang": "6 Ti at 2.130", "move_off_the_site_ang": 0.01, "bader_charge_e": -1.77, "segregation_on_the_coarser_mesh_eV": -0.068}}, {"height_ang": -6.16, "segregation_energy_eV": {"r2SCAN": -0.043}, "r2SCAN": {"without_the_guest": {"neighbours_ang": "6 Ti at 2.112", "bader_charge_e": -1.84}, "neighbours_ang": "6 Ti at 2.121", "move_off_the_site_ang": 0.0, "bader_charge_e": -1.79, "segregation_on_the_coarser_mesh_eV": -0.06}}, {"height_ang": -8.6, "role": "the reference", "stands_at_eV": 0.0, "r2SCAN": {"without_the_guest": {"neighbours_ang": "6 Ti at 2.120", "bader_charge_e": -1.83}, "neighbours_ang": "6 Ti at 2.124", "move_off_the_site_ang": 0.0, "bader_charge_e": -1.79}}], "change_in_the_fault's_energy_for_each_percent_of_those_sites_mJ_per_m2": {"about": "It's an estimate for dilute guests spread at random, with no segregation. One part sums the energies on the 4 atomic planes of N nearest the fault, and is uncertain by about 3.6, from the reference alone. The other is from the fault's own stress, as each per cent changes the lattice by +0.055%, taken as alike along all axes.", "r2SCAN": 1.9, "its_parts": {"from_the_sites": -1.7, "from_the_lattice": 3.6}}, "relaxation_volume_at_the_reference_from_the_cell's_pressure_r2SCAN_ang3": 3.1, "clean_fault_r2SCAN": {"energy_mJ_per_m2": 437, "expansion_along_the_normal_ang": 0.09, "volume_for_each_site_ang3": 9.53}, "perfect_crystal_r2SCAN": {"space_group": "Fm-3m (225)", "unstrained_cell_to_which_the_indices_refer": {"a_ang": 4.232, "b_ang": 4.232, "c_ang": 4.232, "alpha": 90.0, "beta": 90.0, "gamma": 90.0}, "bulk_modulus_at_fixed_shape_and_sites_GPa": 296}, "structures_r2SCAN": {"about": "The atoms are those nearest the guest, in Å from it, with z along the fault's normal.", "cell_ang": [[8.978, 0.0, 0.0], [-4.489, 7.775, 0.0], [0.0, 0.0, 34.388]], "at_a_height_of_-1.29_ang": ["B 0.000 0.000 0.000", "Ti 1.486 -0.858 -1.234", "Ti 0.000 1.716 -1.234", "Ti -1.486 -0.858 -1.234", "Ti 1.560 0.901 1.224", "Ti 0.000 -1.801 1.224", "Ti -1.560 0.901 1.224", "N 0.000 0.000 2.514", "N 1.509 2.611 -0.072", "N -1.507 -2.613 -0.072", "N 3.016 0.002 -0.072", "N 1.507 -2.613 -0.072", "N -3.016 0.002 -0.072", "N -1.509 2.611 -0.072", "N 1.502 0.867 -2.491", "N 0.000 -1.735 -2.491", "N -1.502 0.867 -2.491", "Ti 3.003 -1.734 1.224", "Ti 0.000 3.468 1.224", "Ti -3.003 -1.734 1.224", "Ti 2.995 1.729 -1.266", "Ti 0.000 -3.458 -1.266", "Ti -2.995 1.729 -1.266", "Ti 0.000 0.000 -3.722"], "at_the_reference": ["B 0.000 0.000 0.000", "Ti 1.499 0.866 1.231", "Ti 0.000 -1.731 1.231", "Ti 1.499 -0.866 -1.231", "Ti -1.499 0.866 1.231", "Ti 0.000 1.731 -1.231", "Ti -1.499 -0.866 -1.231", "N 1.504 2.604 0.000", "N -1.504 -2.604 0.000", "N 3.007 0.000 0.000", "N 1.504 -2.604 0.000", "N -3.007 0.000 0.000", "N -1.504 2.604 0.000", "N 1.503 0.868 -2.458", "N 1.503 -0.868 2.458", "N 0.000 -1.736 -2.458", "N 0.000 1.736 2.458", "N -1.503 0.868 -2.458", "N -1.503 -0.868 2.458", "Ti 0.000 0.000 3.664", "Ti 0.000 0.000 -3.664", "Ti 2.997 1.730 -1.231", "Ti 0.000 -3.460 -1.231", "Ti -2.997 1.730 -1.231", "Ti 2.997 -1.730 1.231", "Ti 0.000 3.460 1.231", "Ti -2.997 -1.730 1.231"]}, "notes_on_the_results": {"doubts": ["The two farthest sites differ by 0.043 eV, or 143% of the largest energy near the fault, so the reference is that uncertain."]}, "run_times": ["r²SCAN relaxation of the perfect crystal, in the DFT code (2 atoms): 21 s on 8 vCPUs (AMD EPYC).", "a search of a boundary's structures on the learned potential PET-MAD (28 atoms): 35 s on 16 vCPUs (Intel Xeon).", "r²SCAN relaxation of a fault, with single points of it and of the perfect crystal, in the DFT code (28 atoms): 541 s on 16 vCPUs (AMD EPYC).", "a search of a guest's sites and forms on the learned potential PET-MAD (252 atoms): 83 s on 16 vCPUs (AMD EPYC).", "r²SCAN runs of the wide cell without a guest, in the DFT code, 2 runs (252 atoms): 203 to 843 s each on 16 vCPUs (AMD EPYC, Intel Xeon).", "r²SCAN relaxation and single point of a guest at one site, in the DFT code, 4 runs (252 atoms): 1,525 to 3,034 s each on 32 vCPUs (Intel Xeon).", "PBEsol search for the perfect crystal's volume, in the DFT code (2 atoms): 8 s on 8 vCPUs (AMD EPYC).", "PBEsol single points on r²SCAN's structures, in the DFT code, 3 runs (252 atoms): 1,334 to 1,972 s each on 16 vCPUs (AMD EPYC, Intel Xeon).", "RPBE search for the perfect crystal's volume, in the DFT code (2 atoms): 6 s on 8 vCPUs (AMD EPYC).", "RPBE single points on r²SCAN's structures, in the DFT code, 3 runs (252 atoms): 1,439 to 4,655 s each on 16 vCPUs (AMD EPYC 9755, Intel Xeon)."]}